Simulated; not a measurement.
{"formula": "Pt12Al3Sb", "space_group": "P4/mmm", "property": "Bader charges", "method": {"name": "r²SCAN, with Bader's analysis of the density", "program": "our DFT code", "known_error": "In our tests on over 100 crystals, our DFT code's and VASP's mean charges of an element differed by 0.01 e in the median, and by about 0.3 e at most, in perchlorates, where our DFT code's match a calculation with all the electrons."}, "notes": ["Sites are numbered by element in the order of the structure's list, and are given only where an element's atoms differ by 0.05 e or more.", "A Bader charge is not an oxidation state: in a salt it's usually smaller, and in an alloy it also counts how the atoms share the space.", "Our own script averages the atoms' charges, and gives any maximum of the density on a bond between two like atoms of a non-metal or metalloid to those atoms.", "Electrons between the atoms, as in an electride, count as an atom's unless the density has a maximum there.", "The values leave out spin–orbit coupling."], "structure": {"cell": {"a": 3.924, "c": 15.78}, "sites": [["Pt", "1a", 0, 0, 0], ["Pt", "1b", 0, 0, 0.5], ["Pt", "2g", 0, 0, 0.2447], ["Pt", "4i", 0, 0.5, 0.1219], ["Pt", "4i", 0, 0.5, 0.3658], ["Al", "1c", 0.5, 0.5, 0], ["Al", "2h", 0.5, 0.5, 0.24], ["Sb", "1d", 0.5, 0.5, 0.5]], "relaxed_in": "r²SCAN", "starting_structure": "a guess, made by putting other elements into a known structure and scaling its cell"}, "values": {"mean_charges_e": {"Pt": -0.63, "Al": 2.16, "Sb": 1.07}, "charges_of_unlike_sites_e": {"Pt1": -0.67, "Pt2": -0.44, "Pt3": -0.65, "Pt4": -0.77, "Pt5": -0.51}, "mean_basin_volumes_Å3": {"Pt": 17.7, "Al": 5.2, "Sb": 14.8}}, "ground_state": {"method": "r²SCAN", "program": "our DFT code", "energy_above_hull_meV_per_atom": 23, "magnetic_order": "none"}, "run_times": {"this_property": ["Our DFT code, r²SCAN single point with Bader charges (16 atoms, 864 k-points): 34 s on 16 vCPUs (Intel Xeon)."]}}